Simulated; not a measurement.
{"material": "P4mm BaTiO₃(100) on P-3m1 CaZn₂P₂(10-11)", "family": "junctions of semiconductors and insulators", "design": {"substrate": "CaZn2P2", "film": "BaTiO3", "fit": 1}, "method": "One abrupt interface between two stoichiometric slabs in vacuum, at 0 K, with the film strained to the substrate. The bulk runs that line the slabs up are on that build too, but HSE06's edges are from an earlier one, and keep the places that they have there against the middle of r²SCAN+rVV10's gap. Indices are on the axes of each space group's standard setting. Each crystal was relaxed beforehand in r²SCAN+rVV10 in VASP. The learned potential PET-MAD ranked its faces and endings, and with D3 chose the arrangement, and but for magnetic metals and some other magnets set the film's thinning and inner displacements and each slab's far face, which DFT at first holds as they are. On earlier builds of our DFT code (PAW, 480 eV, dipole correction), r²SCAN+rVV10 first relaxed up to 6 Å on each side of the interface, and the same atoms of each slab alone, for up to three pairs of endings. The reported pair is the one that then had the highest work of separation less the cost of its two cuts, which is the potential's less what the bare slabs gain in DFT. Our DFT code's own optimiser moved every atom of the film, in the joined cell and alone, and the substrate's outer layers in the joined cell. The bare substrate stayed as it was. In the joined cell the film also started from the evenly strained crystal's heights, and the lower result counts. Band edges are those of the unstrained bulk crystals in HSE06, plus any spin–orbit shift, lined up by the atoms' potentials in each slab's middle, and followed to the interface along any field there. The spin–orbit shifts of CaZn₂P₂ and BaTiO₃ are from r²SCAN in VASP.", "check_against_measurements": {"summary": "The valence offsets were compared with published measurements on 103 pairs, whatever face was measured, and the conduction offsets on 40, many of them derived from measured gaps. They were 0.91 and 0.93 eV off (root mean square). Half of the valence offsets were within 0.38 eV, but 19 missed by over 1 eV, and the worst by 3.9 eV. Sorted afterwards, those with a face that is said to be made neutral by a partly filled plane, or with a warning of a field, did no better than predicting no change, and those with a gap of over 6 eV were about 1.2 eV off. The work and the dipole are unchecked. About a fifth of the library was added after this comparison: most of its magnets, ordered alloys and semimetals, every crystal of over 24 atoms, and those with Pr, Nd or a noble gas.", "properties": {"valence offset": {"bar": "missed, with a mean error in a change of 0.92 eV, against a bar of 0.35 and 1.76 for predicting no change", "least_change_taken_as_resolved": "0.95 eV"}, "conduction offset": {"bar": "missed, with a mean error in a change of 0.70 eV, against a bar of 0.35 and 1.42 for predicting no change", "least_change_taken_as_resolved": "0.95 eV"}}}, "warnings": ["Nothing tests how far the two crystals would react in time, or whether this interface could be grown. Other faces, endings or oxygen contents can give very different values."], "caution": "Some of these results are doubtful; see the notes after them.", "substrate": {"formula": "CaZn2P2", "space_group": "P-3m1", "lattice_lengths_A": [4.004, 4.004, 6.79], "face": "(10-11)", "cells_in_the_ending": 1, "outer_planes_before_relaxing": "Zn, CaP at 0.8 Å, P at 1.1 Å, Zn at 1.9 Å", "on_the_relaxed_bare_face": "each element's outermost atom lies at a depth of 0.0 Å for Zn, 0.1 Å for P and 0.4 Å for Ca", "hse06_gap_eV": 1.5, "r2scan_rvv10_gap_without_spin_orbit_coupling_eV": 1.08, "spin_orbit_coupling_included": true, "bare_ionisation_energy_eV": 4.21, "bare_electron_affinity_eV": 2.71}, "film": {"formula": "BaTiO3", "space_group": "P4mm", "lattice_lengths_A": [3.976, 3.976, 4.038], "face": "(100)", "cells_in_the_ending": 1, "outer_planes_before_relaxing": "TiO₂, BaO at 2.0 Å", "on_the_relaxed_bare_face": "each element's outermost atom lies at a depth of 0.0 Å for O, 0.2 Å for Ti and 2.0 Å for Ba", "note": "The lattice lengths are the unstrained crystal's, and the bare levels the strained film's.", "hse06_gap_eV": 3.28, "r2scan_rvv10_gap_without_spin_orbit_coupling_eV": 2.21, "spin_orbit_coupling_included": true, "bare_ionisation_energy_eV": 7.46, "bare_electron_affinity_eV": 4.18}, "fit": "4 cells of BaTiO₃(100) on 2 of CaZn₂P₂(10-11), with [001] along [1-210], in 61.1 Å² and 180 atoms; the film is strained by −0.9% and −4.1% in the plane, and started at +4.3% along its normal", "values": {"valence_offset_eV": null, "conduction_offset_eV": null, "work_of_separation_J_per_m2": null, "shortest_distance_across_A": 2.17, "interface_dipole_eV": null, "alignment": null}, "standard_errors": {"valence_offset_eV": null, "conduction_offset_eV": null, "interface_dipole_eV": null}, "definitions": {"valence_offset_eV": "The film's valence edge less the substrate's.", "conduction_offset_eV": "The film's conduction edge less the substrate's.", "work_of_separation_J_per_m2": "The energy to part the interface into two relaxed slabs, with the film still strained.", "shortest_distance_across_A": "The shortest distance between an atom of the substrate and one of the film.", "interface_dipole_eV": "How far joining raises the film's levels against the substrate's, from where a common vacuum level puts them.", "standard_errors": "Rough allowances for a field in a slab, charge in r²SCAN's bands or a semimetal's gap on the k-mesh. They aren't statistical, and leave out the method's own error."}, "search": ["CaZn₂P₂ ends, before relaxing and in one cell of its face, in Zn, CaP at 0.8 Å, P at 1.1 Å, Zn at 1.9 Å", "BaTiO₃ ends, before relaxing and in one cell of its face, in TiO₂, BaO at 2.0 Å"], "other_endings": ["ranked 0.74 J/m² behind, while the films were nearly rigid, was the pair with BaTiO₃ ending in BaO, TiO₂ at 2.0 Å", "only the first pair of endings had its film freed, so the others' values aren't given"], "bonding": "shortest distance across 2.17 Å (O–Zn, the film's atom first); contacts within 1.17 times their covalent radii and 0.7 Å of both atoms' shortest: O–Zn 1.6 per nm² at 2.17 Å, O–Ca 13.1 per nm² at 2.26–2.56 Å, Ti–P 3.3 per nm² at 2.71–2.90 Å", "structure": {"cell_A": [[4.004, 0.0, 0.0], [0.0, 15.248, 0.0], [0.0, 0.0, 57.6]], "symbols": "Zn P Ca P Zn Zn P Ca P Zn Zn P Ca P Zn Zn P Ca P Zn Zn P Ca P Zn Zn P Ca P Zn Zn P Ca P Zn Zn P Ca P Zn Zn P Ca P Zn Zn P Ca P Zn Zn P Ca P Zn Zn P Ca P Zn Zn P Ca P Zn Zn P Ca P Zn Zn P Ca P Zn Zn P Ca P Zn Ba O Ti O O Ba O Ti O O Ba O Ti O O Ba O Ti O O Ba O Ti O O Ba O Ti O O Ba O Ti O O Ba O Ti O O Ba O Ti O O Ba O Ti O O Ba O Ti O O Ba O Ti O O Ba O Ti O O Ba O Ti O O Ba O Ti O O Ba O Ti O O Ba O Ti O O Ba O Ti O O Ba O Ti O O Ba O Ti O O", "substrate_atoms": 80, "positions_from_the_learned_potential_A": [[2.0, 0.92, 7.07], [4.0, 2.11, 7.23], [2.0, 4.2, 7.51], [4.0, 6.28, 7.65], [2.0, 7.33, 8.52], [0.0, 2.48, 9.64], [2.0, 3.66, 10.36], [4.0, 5.78, 10.59], [4.0, 0.27, 10.84], [2.0, 1.43, 11.5], [2.0, 4.09, 12.74], [0.0, 5.25, 13.45], [2.0, 7.36, 13.67], [2.0, 1.86, 13.88], [0.0, 3.01, 14.59], [-0.0, 5.67, 15.83], [2.0, 6.82, 16.54], [2.0, 1.32, 16.75], [-0.0, 3.43, 16.97], [2.0, 4.59, 17.68], [2.0, 7.25, 18.92], [2.0, 0.78, 19.63], [0.0, 2.89, 19.84], [2.0, 5.01, 20.06], [0.0, 6.16, 20.77], [2.0, 1.2, 22.0], [0.0, 2.35, 22.71], [2.0, 4.47, 22.93], [4.0, 6.59, 23.15], [0.0, 0.12, 23.86], [3.99, 2.7, 25.12], [1.97, 3.86, 25.72], [3.97, 6.02, 26.06], [0.04, 0.5, 26.21], [2.05, 1.53, 26.98], [1.92, 4.38, 28.05], [3.88, 5.32, 28.81], [0.27, 15.05, 30.27], [2.09, 1.94, 29.29], [0.08, 3.12, 29.47], [4.0, 8.54, 7.07], [2.0, 9.73, 7.23], [4.0, 11.82, 7.51], [2.0, 13.91, 7.65], [4.0, 14.96, 8.52], [2.0, 10.1, 9.64], [4.0, 11.28, 10.36], [2.0, 13.41, 10.59], [2.0, 7.89, 10.84], [0.0, 9.06, 11.5], [-0.0, 11.72, 12.74], [2.0, 12.87, 13.45], [0.0, 14.99, 13.67], [-0.0, 9.48, 13.88], [2.0, 10.63, 14.59], [2.0, 13.3, 15.83], [0.0, 14.45, 16.54], [0.0, 8.94, 16.75], [2.0, 11.06, 16.97], [0.0, 12.21, 17.68], [4.0, 14.87, 18.92], [0.0, 8.4, 19.63], [2.0, 10.52, 19.84], [4.0, 12.63, 20.06], [2.0, 13.79, 20.77], [4.0, 8.82, 22.0], [2.0, 9.98, 22.71], [-0.0, 12.09, 22.93], [2.0, 14.21, 23.15], [2.0, 7.74, 23.86], [2.02, 10.37, 25.16], [0.03, 11.57, 25.79], [2.04, 13.65, 26.14], [1.97, 8.13, 26.19], [3.97, 9.19, 26.95], [0.06, 12.09, 28.2], [2.12, 13.17, 29.03], [0.46, 7.41, 30.52], [3.93, 9.81, 29.18], [1.94, 10.9, 29.74], [0.44, 3.59, 50.53], [2.44, 5.49, 50.53], [2.45, 5.49, 48.64], [0.43, 5.49, 48.61], [2.43, 3.59, 48.55], [0.45, 3.58, 46.51], [2.43, 5.49, 46.48], [2.5, 5.48, 44.59], [0.37, 5.52, 44.45], [2.37, 3.6, 44.39], [0.44, 3.58, 42.44], [2.41, 5.49, 42.28], [2.5, 5.48, 40.45], [0.37, 5.52, 40.3], [2.37, 3.6, 40.24], [0.44, 3.58, 38.29], [2.41, 5.49, 38.14], [2.49, 5.48, 36.31], [0.36, 5.47, 36.18], [2.36, 3.57, 36.08], [0.42, 3.55, 34.12], [2.42, 5.56, 34.05], [2.52, 5.47, 32.24], [0.38, 5.64, 32.13], [2.36, 3.66, 32.06], [0.44, 7.4, 50.53], [2.44, 9.3, 50.53], [2.45, 9.31, 48.64], [0.43, 9.3, 48.61], [2.43, 7.4, 48.55], [0.45, 7.4, 46.51], [2.43, 9.3, 46.48], [2.5, 9.29, 44.59], [0.37, 9.33, 44.45], [2.37, 7.41, 44.39], [0.44, 7.39, 42.44], [2.41, 9.31, 42.28], [2.5, 9.29, 40.45], [0.37, 9.33, 40.3], [2.37, 7.41, 40.24], [0.44, 7.39, 38.29], [2.41, 9.31, 38.14], [2.49, 9.32, 36.3], [0.36, 9.34, 36.17], [2.38, 7.4, 36.14], [0.45, 7.4, 34.26], [2.41, 9.27, 34.04], [2.54, 9.29, 32.23], [0.37, 9.15, 32.19], [2.41, 7.41, 31.64], [0.44, 11.21, 50.53], [2.44, 13.11, 50.53], [2.45, 13.12, 48.64], [0.43, 13.11, 48.61], [2.43, 11.21, 48.55], [0.45, 11.21, 46.51], [2.43, 13.12, 46.48], [2.5, 13.1, 44.59], [0.37, 13.14, 44.45], [2.37, 11.22, 44.39], [0.44, 11.2, 42.44], [2.41, 13.12, 42.28], [2.5, 13.1, 40.45], [0.37, 13.14, 40.3], [2.37, 11.22, 40.24], [0.44, 11.2, 38.29], [2.41, 13.12, 38.14], [2.48, 13.12, 36.31], [0.34, 13.12, 36.13], [2.35, 11.23, 36.07], [0.43, 11.25, 34.09], [2.35, 13.11, 33.82], [2.44, 13.1, 31.97], [0.25, 13.2, 31.85], [2.28, 11.12, 31.86], [0.44, 15.02, 50.53], [2.44, 1.68, 50.53], [2.45, 1.68, 48.64], [0.43, 1.68, 48.61], [2.43, 15.02, 48.55], [0.45, 15.02, 46.51], [2.43, 1.68, 46.48], [2.5, 1.67, 44.59], [0.37, 1.7, 44.45], [2.37, 15.03, 44.39], [0.44, 15.02, 42.44], [2.41, 1.68, 42.28], [2.5, 1.67, 40.45], [0.37, 1.7, 40.3], [2.37, 15.03, 40.24], [0.44, 15.02, 38.29], [2.41, 1.68, 38.14], [2.48, 1.67, 36.29], [0.34, 1.66, 36.14], [2.34, 15.01, 36.07], [0.39, 15.01, 34.08], [2.35, 1.64, 33.93], [2.43, 1.72, 32.07], [0.26, 1.63, 31.95], [2.27, 15.04, 31.73]], "relaxed_positions_A": [[2.0, 0.92, 7.07], [4.0, 2.11, 7.23], [2.0, 4.2, 7.51], [4.0, 6.28, 7.65], [2.0, 7.33, 8.52], [0.0, 2.48, 9.64], [2.0, 3.66, 10.36], [4.0, 5.78, 10.59], [4.0, 0.27, 10.84], [2.0, 1.43, 11.5], [2.0, 4.09, 12.74], [0.0, 5.25, 13.45], [2.0, 7.36, 13.67], [2.0, 1.86, 13.88], [0.0, 3.01, 14.59], [0.0, 5.67, 15.83], [2.0, 6.82, 16.54], [2.0, 1.32, 16.75], [0.0, 3.43, 16.97], [2.0, 4.59, 17.68], [2.0, 7.25, 18.92], [2.0, 0.78, 19.63], [0.0, 2.89, 19.84], [2.0, 5.01, 20.06], [0.0, 6.16, 20.77], [2.0, 1.2, 22.0], [0.0, 2.35, 22.71], [2.0, 4.47, 22.93], [4.0, 6.59, 23.15], [0.0, 0.12, 23.86], [3.98, 2.71, 25.1], [1.97, 3.85, 25.75], [3.96, 6.03, 26.06], [0.03, 0.5, 26.22], [2.04, 1.55, 26.97], [1.91, 4.39, 28.05], [3.88, 5.28, 28.85], [0.21, 15.04, 30.23], [2.09, 1.88, 29.33], [0.07, 3.08, 29.53], [4.0, 8.54, 7.07], [2.0, 9.73, 7.23], [4.0, 11.82, 7.51], [2.0, 13.91, 7.65], [4.0, 14.96, 8.52], [2.0, 10.1, 9.64], [4.0, 11.28, 10.36], [2.0, 13.41, 10.59], [2.0, 7.89, 10.84], [0.0, 9.06, 11.5], [0.0, 11.72, 12.74], [2.0, 12.87, 13.45], [0.0, 14.99, 13.67], [0.0, 9.48, 13.88], [2.0, 10.63, 14.59], [2.0, 13.3, 15.83], [0.0, 14.45, 16.54], [0.0, 8.94, 16.75], [2.0, 11.06, 16.97], [0.0, 12.21, 17.68], [4.0, 14.87, 18.92], [0.0, 8.4, 19.63], [2.0, 10.52, 19.84], [4.0, 12.63, 20.06], [2.0, 13.79, 20.77], [4.0, 8.82, 22.0], [2.0, 9.98, 22.71], [0.0, 12.09, 22.93], [2.0, 14.21, 23.15], [2.0, 7.74, 23.86], [2.01, 10.39, 25.15], [0.02, 11.59, 25.8], [2.03, 13.68, 26.11], [1.97, 8.15, 26.2], [3.96, 9.21, 26.94], [0.05, 12.09, 28.19], [2.1, 13.16, 29.06], [0.37, 7.42, 30.5], [3.92, 9.82, 29.18], [1.92, 10.89, 29.76], [0.38, 3.59, 50.42], [2.37, 5.49, 50.4], [2.38, 5.49, 48.53], [0.37, 5.49, 48.47], [2.38, 3.59, 48.41], [0.38, 3.59, 46.41], [2.36, 5.49, 46.31], [2.43, 5.49, 44.42], [0.3, 5.49, 44.33], [2.31, 3.58, 44.28], [0.38, 3.58, 42.3], [2.35, 5.49, 42.21], [2.43, 5.49, 40.33], [0.29, 5.49, 40.23], [2.29, 3.58, 40.18], [0.36, 3.55, 38.2], [2.33, 5.48, 38.14], [2.42, 5.48, 36.27], [0.28, 5.48, 36.17], [2.28, 3.59, 36.06], [0.35, 3.57, 34.06], [2.34, 5.57, 34.05], [2.45, 5.48, 32.22], [0.3, 5.65, 32.15], [2.28, 3.67, 32.05], [0.38, 7.4, 50.42], [2.37, 9.3, 50.4], [2.38, 9.3, 48.54], [0.37, 9.3, 48.48], [2.38, 7.4, 48.41], [0.38, 7.4, 46.4], [2.36, 9.31, 46.31], [2.43, 9.31, 44.42], [0.31, 9.31, 44.33], [2.31, 7.4, 44.28], [0.38, 7.4, 42.31], [2.35, 9.31, 42.21], [2.43, 9.31, 40.33], [0.29, 9.31, 40.23], [2.3, 7.4, 40.19], [0.37, 7.4, 38.23], [2.33, 9.33, 38.13], [2.42, 9.33, 36.26], [0.28, 9.33, 36.16], [2.3, 7.4, 36.14], [0.37, 7.4, 34.24], [2.33, 9.26, 34.05], [2.45, 9.28, 32.22], [0.29, 9.14, 32.2], [2.32, 7.41, 31.62], [0.38, 11.21, 50.42], [2.38, 13.12, 50.41], [2.38, 13.12, 48.54], [0.37, 13.12, 48.48], [2.38, 11.21, 48.41], [0.38, 11.21, 46.41], [2.36, 13.12, 46.31], [2.43, 13.12, 44.44], [0.31, 13.12, 44.34], [2.31, 11.21, 44.28], [0.38, 11.21, 42.31], [2.35, 13.12, 42.2], [2.42, 13.12, 40.34], [0.28, 13.12, 40.22], [2.29, 11.22, 40.18], [0.36, 11.23, 38.2], [2.33, 13.12, 38.06], [2.4, 13.12, 36.19], [0.26, 13.12, 36.07], [2.27, 11.21, 36.04], [0.35, 11.25, 34.03], [2.28, 13.1, 33.86], [2.37, 13.1, 31.95], [0.18, 13.19, 31.84], [2.22, 11.12, 31.9], [0.38, 15.02, 50.43], [2.38, 1.68, 50.41], [2.38, 1.68, 48.54], [0.37, 1.68, 48.48], [2.38, 15.02, 48.41], [0.38, 15.02, 46.41], [2.36, 1.68, 46.31], [2.43, 1.68, 44.43], [0.31, 1.68, 44.33], [2.31, 15.02, 44.28], [0.38, 15.03, 42.31], [2.35, 1.67, 42.2], [2.42, 1.67, 40.32], [0.28, 1.67, 40.22], [2.29, 15.02, 40.16], [0.36, 15.03, 38.17], [2.32, 1.67, 38.06], [2.4, 1.67, 36.16], [0.26, 1.67, 36.08], [2.26, 15.01, 36.02], [0.32, 15.01, 34.01], [2.28, 1.67, 33.96], [2.36, 1.73, 32.02], [0.19, 1.63, 31.96], [2.2, 15.03, 31.8]], "largest_force_eV_per_A": 0.021}, "notes_on_the_results": {"warnings": ["In the slab of BaTiO₃, the elements' potentials have shifted from the bulk's by amounts that differ by 0.31 eV, and their mean places its edges.", "The joined cell has rearranged, moving an atom of Ca in CaZn₂P₂ by 2.2 Å, and another search could end elsewhere.", "The crystals have begun to react or mix, and the values include that. These atoms have lost at least half of their shortest bonds to their own crystal, and are bonded to the other: 1 Ca of CaZn₂P₂ (from P to O).", "The film is thin, and has vacuum above it, so one under an electrode could keep more polarisation. Where the cell is wide enough, it may have lost its field by splitting into columns that are polarised in opposite directions, in a pattern that depends on the cell and can differ between the joined cell and the film alone. The comparison with measurements had nearly rigid films, and doesn't test a freed one.", "The pairs of endings were ranked with nearly rigid films, and another could come first if its film were freed too. The standard errors don't allow for that, or for a tie.", "In r²SCAN+rVV10 the joined cell has next to no gap, so charge may have passed between the crystals, which can keep the film polarised there. Its structure and bonding are less sure for that."], "why_null": "Values of valence_offset_eV, conduction_offset_eV, work_of_separation_J_per_m2, interface_dipole_eV and alignment that aren't known to be sound are left out."}, "run_times": ["structure search with the learned potential PET-MAD and D3 (180 atoms): 239 s on 16 vCPUs (Intel Xeon).", "r²SCAN+rVV10 potentials and edges of a bulk crystal in our DFT code, 2 runs (5 atoms): 6 to 7 s each on 16 vCPUs (AMD EPYC, Intel Xeon).", "HSE06 band edges of a bulk crystal in our DFT code, 2 runs (5 atoms): 8 to 14 s each on 16 vCPUs (AMD EPYC, Intel Xeon).", "r²SCAN+rVV10 relaxation of a slab in our DFT code, 2 runs (100 to 180 atoms): 2,292 to 7,187 s each on 16 vCPUs (Intel Xeon).", "r²SCAN+rVV10 single point of a slab in our DFT code, 2 runs (100 to 180 atoms): 636 to 2,212 s each on 16 vCPUs (Intel Xeon).", "r²SCAN+rVV10 relaxation of a slab in our DFT code, 3 runs (80 to 180 atoms): 176 to 1,005 s each on 16 vCPUs (Intel Xeon).", "r²SCAN+rVV10 single point of a slab in our DFT code, 3 runs (80 to 180 atoms): 110 to 824 s each on 16 vCPUs (Intel Xeon).", "r²SCAN+rVV10 single point of a slab in our DFT code, 3 runs (180 atoms): 130 to 771 s each on 32 vCPUs (AMD EPYC, Intel Xeon).", "r²SCAN+rVV10 single point of a slab in our DFT code, 3 runs (80 to 100 atoms): 173 to 330 s each on 8 vCPUs (Intel Xeon).", "potentials and band edges of a bulk crystal in our DFT code, in r²SCAN+rVV10, 2 runs (5 atoms): 3 to 9 s each on 16 vCPUs (AMD EPYC).", "r²SCAN+rVV10 relaxation of a slab in our DFT code, by its own optimiser, 3 runs (100 to 180 atoms): 358 to 975 s each on 32 vCPUs (Intel Xeon).", "HSE06 band edges of CaZn₂P₂, at listed points and over the zone, in our DFT code (5 atoms): 12 s on 16 vCPUs (Intel Xeon).", "HSE06 band edges of BaTiO₃, at listed points and over the zone, in our DFT code (5 atoms): 11 s on 16 vCPUs (AMD EPYC)."]}